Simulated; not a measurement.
{"reaction": "Al(CH3)2Cl + HI → Al(CH3)ClI + CH4", "what": "Protolysis in the gas: the I of HI takes the place of CH3 on Al, and that leaves with its H.", "about": "One reaction of two uncharged molecules in the gas. The first is a precursor for atomic layer or chemical vapour deposition, a fragment of one or the product of its earlier exchanges, and the other a co-reactant, etchant, by-product or radical that it may meet. Such reactions run where doses overlap, and are only analogues of those on a surface. The reaction was listed by rule, so the same pair may react faster in another way, and its molecules may never have been made. Each is taken as a monomer, though some, such as BH3 and many of Al's, dimerise. Formulas show which atoms are joined, and no multiple bonds.", "method": {"program": "PySCF 2.15.1, in Gaussian basis sets with density fitting. Elements beyond Kr have scalar-relativistic core potentials, and lighter ones no relativity.", "search": "The learned potential OrbMol-v2 searched each molecule's shapes, conformers and spins. It sought the path from random guesses with the bonds half made, and by drawing the free molecules together, and followed each saddle down on both sides. Isomers of one complex are taken to interconvert freely.", "structures": "The lowest few forms of each molecule and the lowest path's saddles were relaxed in ωB97X-D3(BJ), in def2-TZVP with def2-SVP on C and H. So were that path's intermediates, and the reactants' complex and the deepest one where the potential binds them by over 34 kJ/mol, in one whole spin. That functional also gave the harmonic vibrations (by finite differences), the dipoles, the Mayer bond orders and the Hirshfeld charges, whose free atoms are spherical, spin-restricted Hartree–Fock ones.", "energies": "Single points on those structures in def2-TZVPD, with no counterpoise correction. ωB97M-V is the main method, and each molecule has the spin that is lowest in it. Open shells are unrestricted, and so is a singlet saddle, pair's complex or molecule with a partly filled d shell, where ωB97X-D3(BJ) finds that lower. Those states were tested for stability only in that functional, from which the others start. The d⁰ molecules of Cr, Ru and Os were tested too, unless a doubt says otherwise, but are taken as open shells only where all four functionals prefer that by 8 kJ/mol or more, since exact exchange favours it. Other singlet molecules are restricted and untested. r²SCAN has no exact exchange, and usually puts barriers too low. Spin–orbit coupling is left out, but for the levels of free O, OH and halogen atoms, which are from separate first-order PBE0 runs in our DFT code.", "CCSD(T)": "On restricted Hartree–Fock orbitals with a frozen core, in def2-TZVPP, plus MP2's change on going to def2-QZVPP. It isn't extrapolated to a complete basis. Transition metals' outer s and p shells, and the d shells of Ga to Br and In to I, are correlated in these valence bases with no counterpoise correction, which overbinds their saddles and complexes (by up to 26 kJ/mol, or 39%, in a few tests in MP2).", "thermal_terms": "Ideal gases at 1 bar, of rigid rotors with unscaled harmonic vibrations, each in one conformer. The entropy of modes under about 100 cm⁻¹ is damped by Grimme's formula. All the methods share these terms.", "rates": "Transition-state theory from the free reactants over each saddle, with Eckart's tunnelling. That is in series with their meeting, as hard spheres 5 Å across, and with the products' parting, by detailed balance with such a meeting (or for a single product, with its falling apart at kT/h). They're forward rates, in the limit of high pressure, with any complex in a steady state. An error of 10 kJ/mol changes one eightfold at 300 °C. The shared entropies' error can be tenfold too, and isn't in the spread."}, "known_errors": ["Against measurements on small molecules, ωB97M-V missed three of our five marks. Its reaction enthalpies are off by 7 kJ/mol on average (8%) in 27 cases with no transition metal, which passed, and by 20 (24%) in 14 with one, which missed. Its 16 rates of abstraction are off threefold on average, which passed. Its 12 other rates are off twentyfold, and their changes between like cases by 106%, which missed. The worst are its only two of transition metals: Ti(NMe2)4 with NH3 is ten million times too slow, for no known reason, and Fe(CO)4 with H2, which changes spin, 20,000 times too fast. Its 20 activation energies are off by 7 kJ/mol (42%), which missed. In that order CCSD(T), which lacks that Ti case, is off by 6%, 16%, elevenfold, eightfold and 21%. Four more cases have no calculated rate. Nearly all the rates are of silanes and germanes, and none is of Mo, W, Ru, Rh or Ir, nor of an exchange between centres, a silylation, an addition to an oxo or a transfer of O.", "In 47 random cases with a rate, most of them small, a separate search from other random starts gave one over ten times higher in 1 (2%), by 300,000 times, and over ten times lower in 2.", "DFT refines only the potential's lowest saddle for a stage, unless that fails. "], "molecules": {"Al(CH3)2Cl": {"spin": "singlet", "reacting_bonds": ["Al–C 1.94 Å, order 1.10"], "charges_e": ["Al +0.58"], "dipole_D": 2.18, "symmetry_number": 2}, "HI": {"spin": "singlet", "reacting_bonds": ["H–I 1.61 Å, order 0.99"], "dipole_D": 0.51, "symmetry_number": 1}, "Al(CH3)ClI": {"spin": "singlet", "reacting_bonds": ["Al–I 2.44 Å, order 1.22"], "charges_e": ["Al +0.50"], "dipole_D": 1.95, "symmetry_number": 1}, "CH4": {"spin": "singlet", "reacting_bonds": ["H–C 1.10 Å, order 1.00"], "dipole_D": 0.0, "symmetry_number": 12}}, "reaction_enthalpy_at_298_K_kJ_mol": {"ωB97M-V": -140.7, "PW6B95-D3(BJ)": -147.4, "PBE0-D3(BJ)": -145.8, "r²SCAN-D4": -146.5, "CCSD(T)": -146.2, "range": "6.7 kJ/mol, 5% of their mean size", "signs": "agree"}, "of_which_zero_point_kJ_mol": 13.1, "reaction_entropy_at_298_K_J_mol_K": -2.1, "ωB97M-V_reaction_free_energy_at_1_bar_kJ_mol": {"100 °C": -140.1, "200 °C": -139.9, "300 °C": -139.5, "400 °C": -138.9}, "paths": [{"whole_spin": "singlet", "tries": 192, "path": "The lowest found. A lower one may exist.", "stages": [{"saddle_between": "the reactants' complex and the products' complex, by descents in DFT", "imaginary_mode_cm-1": "671i", "enthalpy_over_the_free_reactants_at_298_K_kJ_mol": {"ωB97M-V": 18.9, "PW6B95-D3(BJ)": 8.0, "PBE0-D3(BJ)": -2.8, "r²SCAN-D4": -6.4, "CCSD(T)": 16.2, "range": "25.3 kJ/mol, 242% of their mean size", "signs": "differ"}, "of_which_zero_point_kJ_mol": 2.3, "entropy_at_298_K_J_mol_K": -145.5, "parting": ["Al–C 2.02 Å, order 0.86", "H–I 1.75 Å, order 0.65"], "forming": ["Al–I 2.80 Å, order 0.45", "H–C 1.70 Å, order 0.17"], "other_bonds_between_the_two": ["Al–H 1.93 Å, order 0.13"], "charge_on_the_first_reactants_atoms_e": -0.08, "structure_Å": "Al 0.00 0.00 0.00; C 2.00 -0.26 0.09; H 2.55 -0.23 1.05; H 2.60 0.21 -0.70; H 1.93 -1.34 -0.17; C -0.81 0.23 -1.74; H -0.88 -0.74 -2.27; H -0.24 0.92 -2.37; H -1.84 0.62 -1.65; Cl -0.97 -1.03 1.57; I 0.34 2.59 0.99; H 1.36 1.22 0.62"}]}], "rates": {"°C": [100, 200, 300, 400], "log10_rate_constant_cm3_per_molecule_and_s": {"ωB97M-V": [-16.5, -15.8, -15.3, -14.9], "PW6B95-D3(BJ)": [-15.0, -14.6, -14.3, -14.1], "PBE0-D3(BJ)": [-13.6, -13.5, -13.4, -13.3], "r²SCAN-D4": [-13.1, -13.1, -13.0, -13.0], "CCSD(T)": [-16.1, -15.5, -15.1, -14.7], "range": [3.4, 2.7, 2.3, 1.9]}, "ωB97M-V_log10_chance_per_collision": [-7.0, -6.3, -5.9, -5.5], "ωB97M-V_limited_at_300_°C_by": "a saddle", "ωB97M-V_tunnelling_factor_at_the_highest_saddle": [1.3, 1.2, 1.1, 1.1]}, "run_times": ["search over shapes, conformers and spins, with the learned potential OrbMol-v2, 4 runs (2 to 10 atoms): 7 to 28 s each on 4 vCPUs (AMD EPYC, Intel Xeon).", "ωB97X-D3(BJ) relaxations and vibrations, and single points in four functionals, in PySCF, 3 runs (2 to 10 atoms): 11 to 141 s each on 4 vCPUs (AMD EPYC).", "ωB97X-D3(BJ) relaxations and vibrations, and single points in four functionals, in PySCF (7 atoms): 146 s on 8 vCPUs (Intel Xeon).", "search for a reaction's path, with the learned potential OrbMol-v2, 2 runs (12 atoms): 219 to 359 s each on 16 vCPUs (AMD EPYC).", "ωB97X-D3(BJ) saddle search and vibrations, and single points in four functionals, in PySCF (12 atoms): 886 s on 8 vCPUs (AMD EPYC).", "CCSD(T) in a triple-zeta basis, and MP2 in that and a quadruple-zeta one, in PySCF (12 atoms): 733 s on 16 vCPUs (Intel Xeon).", "CCSD(T) in a triple-zeta basis, and MP2 in that and a quadruple-zeta one, in PySCF, 2 runs (7 to 10 atoms): 167 to 236 s each on 8 vCPUs (AMD EPYC).", "CCSD(T) in a triple-zeta basis, and MP2 in that and a quadruple-zeta one, in PySCF, 2 runs (2 to 5 atoms): 5 to 7 s each on 4 vCPUs (AMD EPYC)."]}